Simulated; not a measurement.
{"formula": "Ba5SiAt4", "space_group": "I4/m", "property": "Bader charges", "method": {"name": "r²SCAN+rVV10, with Bader's analysis of the density", "program": "our DFT code", "known_error": "In our tests on over 100 crystals, our DFT code's and VASP's mean charges of an element differed by 0.01 e in the median, and by about 0.3 e at most, in perchlorates, where our DFT code's match a calculation with all the electrons."}, "notes": ["Sites are numbered by element in the order of the structure's list, and are given only where an element's atoms differ by 0.05 e or more.", "A Bader charge is not an oxidation state: in a salt it's usually smaller, and in an alloy it also counts how the atoms share the space.", "Our own script averages the atoms' charges, and gives any maximum of the density on a bond between two like atoms of a non-metal or metalloid to those atoms.", "Electrons between the atoms, as in an electride, count as an atom's unless the density has a maximum there.", "The values leave out spin–orbit coupling.", "The remaining notes are on the crystal's structure and ground state.", "Nearly all the compounds of At from which the hull is built are copies of like elements' compounds, so a missing competing phase is likelier than usual.", "Spin–orbit coupling, left out unless a result names it, is strong in At. In our r²SCAN tests it raised four astatides' formation energies by 0.2 eV per At atom, lowered KAtF₄'s by as much, and narrowed the astatides' gaps by up to 0.9 eV."], "values": {"mean_charges_e": {"Ba": 1.2, "Si": -2.27, "At": -0.93}, "charges_of_unlike_sites_e": {"Ba1": 1.24, "Ba2": 1.19}, "mean_basin_volumes_Å3": {"Ba": 32.5, "Si": 56.0, "At": 56.7}}, "structure": {"cell": {"a": 11.245, "c": 7.04}, "sites": [["Ba", "2a", 0, 0, 0], ["Ba", "8h", 0.2338, 0.4017, 0], ["Si", "2b", 0, 0, 0.5], ["At", "8h", 0.0877, 0.6885, 0]], "relaxed_in": "r²SCAN+rVV10", "starting_structure": "a guess, made by putting other elements into another crystal's structure, with its cell estimated from like compounds, by learned potentials and a fit to DFT's volumes"}, "ground_state": {"method": "r²SCAN+rVV10", "program": "our DFT code", "energy_above_hull_meV_per_atom": 0, "magnetic_order": "none"}, "run_times": {"this_property": ["Our DFT code, r²SCAN+rVV10 single point with Bader charges (10 atoms, 256 k-points): 27 s on 16 vCPUs (Intel Xeon)."]}}